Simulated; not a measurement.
{"material": "P6₃mc BeO(11-20) on P-3m1 SrMg₂Sb₂(10-11)", "family": "junctions of semiconductors and insulators", "design": {"substrate": "SrMg2Sb2", "film": "BeO", "fit": 1}, "method": "One abrupt interface between two stoichiometric slabs in vacuum, at 0 K, with the film strained to the substrate. Indices are on the axes of each space group's standard setting. Each crystal was relaxed beforehand in r²SCAN+rVV10 in VASP. The learned potential PET-MAD ranked its faces and endings, and with D3 chose the arrangement, and but for magnetic metals and some other magnets set the film's thinning and inner displacements and each slab's far face, which DFT holds as they are. r²SCAN+rVV10 in our DFT code (PAW, 480 eV, dipole correction) relaxed up to 6 Å on each side of the interface, and the same atoms of each slab alone, for up to three pairs of endings. The values are those of the pair with the highest work of separation less the cost of its two cuts, which is the potential's less what the bare slabs gain in DFT. Band edges are those of the unstrained bulk crystals in HSE06, plus any spin–orbit shift from r²SCAN in VASP, lined up by the atoms' potentials in each slab's middle, and followed to the interface along any field there.", "check_against_measurements": {"summary": "The valence offsets were compared with published measurements on 103 pairs, whatever face was measured, and the conduction offsets on 40, many of them derived from measured gaps. They were 0.91 and 0.93 eV off (root mean square). Half of the valence offsets were within 0.38 eV, but 19 missed by over 1 eV, and the worst by 3.9 eV. Sorted afterwards, those with a face that is said to be made neutral by a partly filled plane, or with a warning of a field, did no better than predicting no change, and those with a gap of over 6 eV were about 1.2 eV off. The work and the dipole are unchecked. About a fifth of the library was added after this comparison: most of its magnets, ordered alloys and semimetals, every crystal of over 24 atoms, and those with Pr, Nd or a noble gas.", "properties": {"valence offset": {"bar": "missed, with a mean error in a change of 0.92 eV, against a bar of 0.35 and 1.76 for predicting no change", "least_change_taken_as_resolved": "0.95 eV"}, "conduction offset": {"bar": "missed, with a mean error in a change of 0.70 eV, against a bar of 0.35 and 1.42 for predicting no change", "least_change_taken_as_resolved": "0.95 eV"}}}, "warnings": ["Nothing tests how far the two crystals would react in time, or whether this interface could be grown. Other faces, endings or oxygen contents can give very different values."], "substrate": {"formula": "SrMg2Sb2", "space_group": "P-3m1", "lattice_lengths_A": [4.714, 4.714, 7.824], "face": "(10-11)", "cells_in_the_ending": 1, "outer_planes_before_relaxing": "Mg, SrSb at 0.9 Å, Sb at 1.3 Å, Mg at 2.1 Å", "on_the_relaxed_bare_face": "each element's outermost atom lies at a depth of 0.0 Å for Mg, 0.4 Å for Sb and 0.7 Å for Sr", "hse06_gap_eV": 1.29, "r2scan_rvv10_gap_without_spin_orbit_coupling_eV": 1.3, "spin_orbit_coupling_included": true, "bare_ionisation_energy_eV": 3.9, "bare_electron_affinity_eV": 2.6}, "film": {"formula": "BeO", "space_group": "P6_3mc", "lattice_lengths_A": [2.689, 2.689, 4.366], "face": "(11-20)", "cells_in_the_ending": 1, "outer_planes_before_relaxing": "Be₂O₂, Be₂O₂ at 1.3 Å, Be₂O₂ at 2.7 Å", "on_the_relaxed_bare_face": "each element's outermost atom lies at a depth of 0.0 Å for O and 0.2 Å for Be", "note": "The lattice lengths are the unstrained crystal's, and the bare levels the strained film's.", "hse06_gap_eV": 9.59, "r2scan_rvv10_gap_without_spin_orbit_coupling_eV": 8.51, "spin_orbit_coupling_included": false, "bare_ionisation_energy_eV": 8.6, "bare_electron_affinity_eV": -0.99}, "fit": "4 cells of BeO(11-20) on 2 of SrMg₂Sb₂(10-11), with [1-100] along [1-210], in 83.2 Å² and 262 atoms; the film is strained by +1.2% and +1.1% in the plane and −0.3% along its normal", "values": {"valence_offset_eV": -5.2, "conduction_offset_eV": 3.1, "work_of_separation_J_per_m2": 0.34, "shortest_distance_across_A": 2.29, "interface_dipole_eV": -0.49, "alignment": "straddling (type I), with the lower conduction edge in SrMg₂Sb₂ and the higher valence edge in SrMg₂Sb₂"}, "standard_errors": {}, "definitions": {"valence_offset_eV": "The film's valence edge less the substrate's.", "conduction_offset_eV": "The film's conduction edge less the substrate's.", "work_of_separation_J_per_m2": "The energy to part the interface into two relaxed slabs, with the film still strained.", "shortest_distance_across_A": "The shortest distance between an atom of the substrate and one of the film.", "interface_dipole_eV": "How far joining raises the film's levels against the substrate's, from where a common vacuum level puts them."}, "search": ["the learned potential PET-MAD, with D3's dispersion, relaxed 32 placings, and has a work of separation of 0.57 J/m² for this one", "SrMg₂Sb₂ ends, before relaxing and in one cell of its face, in Mg, SrSb at 0.9 Å, Sb at 1.3 Å, Mg at 2.1 Å", "BeO ends, before relaxing and in one cell of its face, in Be₂O₂, Be₂O₂ at 1.3 Å, Be₂O₂ at 2.7 Å"], "other_endings": [], "bonding": "shortest distance across 2.29 Å (O–Mg, the film's atom first); contacts within 1.17 times their covalent radii and 0.7 Å of both atoms' shortest: O–Mg 2.4 per nm² at 2.29–2.30 Å, Be–Mg 1.2 per nm² at 2.73 Å, O–Sr 1.2 per nm² at 3.00 Å", "structure": {"cell_A": [[4.714, 0.0, 0.0], [0.0, 17.65, 0.0], [0.0, 0.0, 53.76]], "symbols": "Mg Sb Sr Sb Mg Mg Sb Sr Sb Mg Mg Sb Sr Sb Mg Mg Sb Sr Sb Mg Mg Sb Sr Sb Mg Mg Sb Sr Sb Mg Mg Sb Sr Sb Mg Mg Sb Sr Sb Mg Mg Sb Sr Sb Mg Mg Sb Sr Sb Mg Mg Sb Sr Sb Mg Mg Sb Sr Sb Mg Mg Sb Sr Sb Mg Mg Sb Sr Sb Mg Be Be O O Be Be O O Be Be O O Be Be O O Be Be O O Be Be O O Be Be O O Be Be O O Be Be O O Be Be O O Be Be O O Be Be O O Be Be O O Be Be O O Be Be O O Be Be O O Be Be O O Be Be O O Be Be O O Be Be O O Be Be O O Be Be O O Be Be O O Be Be O O Be Be O O Be Be O O Be Be O O Be Be O O Be Be O O Be Be O O Be Be O O Be Be O O Be Be O O Be Be O O Be Be O O Be Be O O Be Be O O Be Be O O Be Be O O Be Be O O Be Be O O Be Be O O Be Be O O Be Be O O Be Be O O Be Be O O Be Be O O Be Be O O", "substrate_atoms": 70, "positions_from_the_learned_potential_A": [[4.71, 2.51, 6.82], [2.36, 3.94, 7.18], [4.71, 6.35, 7.54], [2.36, 8.71, 7.7], [2.36, 1.26, 8.58], [2.36, 4.35, 10.03], [4.71, 5.8, 10.82], [2.36, 8.23, 11.09], [2.36, 1.8, 11.38], [0.0, 3.22, 12.17], [4.71, 6.26, 13.66], [2.36, 7.68, 14.45], [2.36, 1.27, 14.72], [4.71, 3.69, 15.0], [2.36, 5.11, 15.79], [2.36, 8.15, 17.27], [2.36, 0.75, 18.07], [4.71, 3.16, 18.34], [2.36, 5.58, 18.62], [0.0, 7.0, 19.41], [2.36, 1.21, 20.89], [0.0, 2.63, 21.69], [2.36, 5.05, 21.96], [4.71, 7.46, 22.24], [0.0, 0.06, 23.03], [4.71, 3.1, 24.51], [2.36, 4.52, 25.3], [0.01, 6.93, 25.58], [4.69, 0.51, 25.87], [2.32, 1.96, 26.67], [2.36, 5.04, 28.1], [0.04, 6.5, 28.84], [4.65, 0.02, 29.44], [2.25, 2.49, 29.42], [4.64, 4.07, 30.11], [2.36, 11.34, 6.82], [4.71, 12.77, 7.18], [2.36, 15.18, 7.54], [4.71, 17.54, 7.7], [0.0, 10.08, 8.58], [0.0, 13.17, 10.03], [2.36, 14.63, 10.82], [4.71, 17.05, 11.09], [4.71, 10.62, 11.38], [2.36, 12.05, 12.17], [2.36, 15.08, 13.66], [0.0, 16.51, 14.45], [4.71, 10.1, 14.72], [2.36, 12.51, 15.0], [0.0, 13.94, 15.79], [4.71, 16.97, 17.27], [0.0, 9.57, 18.07], [2.36, 11.99, 18.34], [4.71, 14.4, 18.62], [2.36, 15.82, 19.41], [4.71, 10.03, 20.89], [2.36, 11.46, 21.69], [4.71, 13.87, 21.96], [2.36, 16.29, 22.24], [2.36, 8.89, 23.03], [2.36, 11.92, 24.51], [0.0, 13.35, 25.3], [2.34, 15.72, 25.76], [2.39, 9.34, 25.82], [0.04, 10.79, 26.64], [0.0, 13.76, 28.24], [2.34, 15.1, 29.11], [2.43, 8.73, 29.18], [0.1, 11.09, 29.42], [2.44, 12.35, 30.25], [1.86, 12.09, 46.76], [0.64, 14.3, 46.76], [2.0, 13.6, 46.94], [0.5, 15.8, 46.94], [4.38, 11.97, 45.7], [2.84, 14.18, 45.7], [4.39, 13.64, 45.67], [2.83, 15.85, 45.67], [2.03, 11.98, 44.29], [0.47, 14.19, 44.29], [2.03, 13.64, 44.31], [0.47, 15.85, 44.31], [4.39, 11.98, 42.98], [2.82, 14.19, 42.98], [4.39, 13.64, 42.98], [2.82, 15.85, 42.98], [2.04, 11.98, 41.64], [0.47, 14.19, 41.64], [2.03, 13.64, 41.64], [0.47, 15.85, 41.64], [4.39, 11.98, 40.3], [2.82, 14.19, 40.3], [4.39, 13.64, 40.3], [2.82, 15.85, 40.3], [2.04, 11.98, 38.96], [0.47, 14.19, 38.96], [2.03, 13.64, 38.96], [0.47, 15.85, 38.96], [4.39, 11.98, 37.62], [2.82, 14.19, 37.62], [4.39, 13.64, 37.62], [2.82, 15.85, 37.62], [2.03, 11.98, 36.3], [0.46, 14.18, 36.3], [2.03, 13.63, 36.27], [0.48, 15.84, 36.29], [4.38, 11.99, 34.96], [2.82, 14.19, 34.99], [4.38, 13.64, 34.95], [2.83, 15.84, 34.98], [2.0, 12.01, 33.58], [0.47, 14.18, 33.59], [2.02, 13.65, 33.58], [0.48, 15.85, 33.63], [4.27, 12.1, 32.42], [2.99, 14.34, 32.52], [4.33, 13.62, 32.33], [2.87, 15.85, 32.39], [1.86, 7.68, 46.76], [0.64, 9.88, 46.76], [2.0, 9.19, 46.94], [0.5, 11.39, 46.94], [4.38, 7.56, 45.7], [2.84, 9.77, 45.7], [4.39, 9.23, 45.67], [2.83, 11.43, 45.67], [2.03, 7.57, 44.29], [0.47, 9.78, 44.29], [2.03, 9.23, 44.31], [0.47, 11.44, 44.31], [4.39, 7.57, 42.98], [2.82, 9.77, 42.98], [4.39, 9.23, 42.98], [2.82, 11.44, 42.98], [2.04, 7.57, 41.64], [0.47, 9.77, 41.64], [2.03, 9.23, 41.64], [0.47, 11.44, 41.64], [4.39, 7.57, 40.3], [2.82, 9.77, 40.3], [4.39, 9.23, 40.3], [2.82, 11.44, 40.3], [2.04, 7.57, 38.96], [0.47, 9.77, 38.96], [2.03, 9.23, 38.96], [0.47, 11.44, 38.96], [4.39, 7.57, 37.62], [2.82, 9.77, 37.62], [4.39, 9.23, 37.62], [2.82, 11.44, 37.62], [2.03, 7.57, 36.29], [0.46, 9.77, 36.29], [2.03, 9.22, 36.27], [0.47, 11.43, 36.26], [4.38, 7.58, 34.96], [2.82, 9.78, 34.98], [4.38, 9.23, 34.93], [2.81, 11.43, 34.92], [2.02, 7.56, 33.55], [0.46, 9.77, 33.56], [2.01, 9.23, 33.56], [0.45, 11.43, 33.56], [4.22, 7.67, 32.46], [2.99, 9.93, 32.54], [4.31, 9.19, 32.31], [2.82, 11.45, 32.24], [1.86, 3.26, 46.76], [0.64, 5.47, 46.76], [2.0, 4.77, 46.94], [0.5, 6.98, 46.94], [4.38, 3.15, 45.7], [2.84, 5.36, 45.7], [4.39, 4.81, 45.67], [2.83, 7.02, 45.67], [2.03, 3.16, 44.29], [0.47, 5.36, 44.29], [2.03, 4.82, 44.31], [0.47, 7.03, 44.31], [4.39, 3.15, 42.98], [2.82, 5.36, 42.98], [4.39, 4.82, 42.98], [2.82, 7.02, 42.98], [2.04, 3.15, 41.64], [0.47, 5.36, 41.64], [2.03, 4.82, 41.64], [0.47, 7.02, 41.64], [4.39, 3.15, 40.3], [2.82, 5.36, 40.3], [4.39, 4.82, 40.3], [2.82, 7.02, 40.3], [2.04, 3.15, 38.96], [0.47, 5.36, 38.96], [2.03, 4.82, 38.96], [0.47, 7.02, 38.96], [4.39, 3.15, 37.62], [2.82, 5.36, 37.62], [4.39, 4.82, 37.62], [2.82, 7.02, 37.62], [2.04, 3.16, 36.32], [0.47, 5.37, 36.29], [2.03, 4.82, 36.27], [0.47, 7.02, 36.26], [4.4, 3.15, 35.03], [2.83, 5.37, 34.97], [4.4, 4.81, 34.9], [2.82, 7.02, 34.92], [2.04, 3.13, 33.65], [0.51, 5.35, 33.55], [2.05, 4.8, 33.57], [0.47, 7.0, 33.54], [4.22, 3.21, 32.66], [3.01, 5.46, 32.48], [4.37, 4.69, 32.21], [2.86, 6.96, 32.28], [1.86, 16.5, 46.76], [0.64, 1.06, 46.76], [2.0, 0.36, 46.94], [0.5, 2.57, 46.94], [4.38, 16.39, 45.7], [2.84, 0.94, 45.7], [4.39, 0.4, 45.67], [2.83, 2.61, 45.67], [2.03, 16.39, 44.29], [0.47, 0.95, 44.29], [2.03, 0.41, 44.31], [0.47, 2.61, 44.31], [4.39, 16.39, 42.98], [2.82, 0.95, 42.98], [4.39, 0.41, 42.98], [2.82, 2.61, 42.98], [2.04, 16.39, 41.64], [0.47, 0.95, 41.64], [2.03, 0.41, 41.64], [0.47, 2.61, 41.64], [4.39, 16.39, 40.3], [2.82, 0.95, 40.3], [4.39, 0.41, 40.3], [2.82, 2.61, 40.3], [2.04, 16.39, 38.96], [0.47, 0.95, 38.96], [2.03, 0.41, 38.96], [0.47, 2.61, 38.96], [4.39, 16.39, 37.62], [2.82, 0.95, 37.62], [4.39, 0.41, 37.62], [2.82, 2.61, 37.62], [2.04, 16.39, 36.31], [0.47, 0.94, 36.31], [2.03, 0.4, 36.28], [0.48, 2.61, 36.3], [4.39, 16.39, 35.01], [2.83, 0.95, 35.0], [4.39, 0.4, 34.93], [2.84, 2.61, 35.0], [2.03, 16.38, 33.63], [0.51, 0.93, 33.59], [2.04, 0.39, 33.61], [0.51, 2.58, 33.65], [4.22, 16.5, 32.6], [3.01, 1.03, 32.53], [4.39, 0.34, 32.24], [2.9, 2.53, 32.47]], "relaxed_positions_A": [[4.71, 2.51, 6.82], [2.36, 3.94, 7.18], [4.71, 6.35, 7.54], [2.36, 8.71, 7.7], [2.36, 1.26, 8.58], [2.36, 4.35, 10.03], [4.71, 5.8, 10.82], [2.36, 8.23, 11.09], [2.36, 1.8, 11.38], [0.0, 3.22, 12.17], [4.71, 6.26, 13.66], [2.36, 7.68, 14.45], [2.36, 1.27, 14.72], [4.71, 3.69, 15.0], [2.36, 5.11, 15.79], [2.36, 8.15, 17.27], [2.36, 0.75, 18.07], [4.71, 3.16, 18.34], [2.36, 5.58, 18.62], [0.0, 7.0, 19.41], [2.36, 1.21, 20.89], [0.0, 2.63, 21.69], [2.36, 5.05, 21.96], [4.71, 7.46, 22.24], [0.0, 0.06, 23.03], [4.71, 3.1, 24.51], [2.36, 4.52, 25.3], [0.01, 6.93, 25.55], [4.69, 0.51, 25.9], [2.32, 1.97, 26.66], [2.36, 5.08, 28.07], [0.03, 6.53, 28.91], [4.68, 0.02, 29.3], [2.3, 2.5, 29.47], [4.68, 4.05, 30.05], [2.36, 11.34, 6.82], [4.71, 12.77, 7.18], [2.36, 15.18, 7.54], [4.71, 17.54, 7.7], [0.0, 10.08, 8.58], [0.0, 13.17, 10.03], [2.36, 14.63, 10.82], [4.71, 17.05, 11.09], [4.71, 10.62, 11.38], [2.36, 12.05, 12.17], [2.36, 15.08, 13.66], [0.0, 16.51, 14.45], [4.71, 10.1, 14.72], [2.36, 12.51, 15.0], [0.0, 13.94, 15.79], [4.71, 16.97, 17.27], [0.0, 9.57, 18.07], [2.36, 11.99, 18.34], [4.71, 14.4, 18.62], [2.36, 15.82, 19.41], [4.71, 10.03, 20.89], [2.36, 11.46, 21.69], [4.71, 13.87, 21.96], [2.36, 16.29, 22.24], [2.36, 8.89, 23.03], [2.36, 11.92, 24.51], [0.0, 13.35, 25.3], [2.35, 15.72, 25.68], [2.38, 9.35, 25.83], [0.03, 10.79, 26.61], [-0.0, 13.79, 28.2], [2.33, 15.09, 29.2], [2.4, 8.76, 29.06], [0.07, 11.11, 29.45], [2.41, 12.37, 30.2], [1.86, 12.08, 46.77], [0.64, 14.29, 46.77], [2.0, 13.59, 46.95], [0.5, 15.8, 46.95], [4.38, 11.97, 45.7], [2.84, 14.17, 45.7], [4.39, 13.63, 45.67], [2.83, 15.84, 45.68], [2.03, 11.98, 44.3], [0.47, 14.18, 44.3], [2.04, 13.64, 44.32], [0.47, 15.84, 44.32], [4.39, 11.97, 42.99], [2.82, 14.18, 42.99], [4.39, 13.64, 42.99], [2.83, 15.84, 42.99], [2.04, 11.97, 41.65], [0.47, 14.18, 41.65], [2.03, 13.64, 41.65], [0.47, 15.84, 41.65], [4.39, 11.97, 40.31], [2.82, 14.18, 40.31], [4.39, 13.64, 40.31], [2.83, 15.84, 40.31], [2.04, 11.97, 38.97], [0.47, 14.18, 38.97], [2.03, 13.64, 38.97], [0.47, 15.84, 38.97], [4.39, 11.97, 37.63], [2.82, 14.18, 37.63], [4.39, 13.64, 37.63], [2.83, 15.84, 37.63], [2.03, 11.97, 36.28], [0.46, 14.17, 36.28], [2.03, 13.63, 36.29], [0.48, 15.84, 36.3], [4.38, 11.98, 34.94], [2.82, 14.18, 34.96], [4.39, 13.64, 34.96], [2.83, 15.84, 34.99], [2.01, 12.0, 33.55], [0.47, 14.18, 33.56], [2.02, 13.65, 33.58], [0.49, 15.85, 33.64], [4.29, 12.08, 32.35], [2.97, 14.33, 32.42], [4.33, 13.61, 32.33], [2.89, 15.85, 32.42], [1.86, 7.67, 46.77], [0.64, 9.88, 46.77], [2.0, 9.18, 46.95], [0.5, 11.39, 46.95], [4.38, 7.56, 45.7], [2.84, 9.76, 45.7], [4.39, 9.22, 45.67], [2.83, 11.43, 45.68], [2.03, 7.56, 44.3], [0.47, 9.77, 44.3], [2.04, 9.23, 44.32], [0.47, 11.43, 44.32], [4.39, 7.56, 42.99], [2.82, 9.77, 42.99], [4.39, 9.22, 42.99], [2.83, 11.43, 42.99], [2.04, 7.56, 41.65], [0.47, 9.77, 41.65], [2.03, 9.22, 41.65], [0.47, 11.43, 41.65], [4.39, 7.56, 40.31], [2.82, 9.77, 40.31], [4.39, 9.22, 40.31], [2.83, 11.43, 40.31], [2.04, 7.56, 38.97], [0.47, 9.77, 38.97], [2.03, 9.22, 38.97], [0.47, 11.43, 38.97], [4.39, 7.56, 37.63], [2.82, 9.77, 37.63], [4.39, 9.22, 37.63], [2.83, 11.43, 37.63], [2.04, 7.56, 36.28], [0.46, 9.77, 36.28], [2.03, 9.22, 36.28], [0.47, 11.43, 36.28], [4.39, 7.56, 34.94], [2.82, 9.77, 34.96], [4.39, 9.22, 34.95], [2.81, 11.43, 34.93], [2.03, 7.55, 33.53], [0.46, 9.77, 33.54], [2.02, 9.23, 33.57], [0.46, 11.43, 33.56], [4.24, 7.65, 32.4], [2.98, 9.92, 32.5], [4.31, 9.18, 32.33], [2.82, 11.45, 32.26], [1.86, 3.26, 46.77], [0.64, 5.46, 46.77], [2.0, 4.77, 46.95], [0.5, 6.97, 46.95], [4.38, 3.14, 45.7], [2.84, 5.35, 45.7], [4.39, 4.81, 45.67], [2.83, 7.01, 45.68], [2.03, 3.15, 44.3], [0.47, 5.36, 44.3], [2.04, 4.81, 44.32], [0.47, 7.02, 44.32], [4.39, 3.15, 42.99], [2.82, 5.35, 42.99], [4.39, 4.81, 42.99], [2.83, 7.02, 42.99], [2.04, 3.15, 41.65], [0.47, 5.35, 41.65], [2.03, 4.81, 41.65], [0.47, 7.02, 41.65], [4.39, 3.15, 40.31], [2.82, 5.35, 40.31], [4.39, 4.81, 40.31], [2.83, 7.02, 40.31], [2.04, 3.15, 38.97], [0.47, 5.35, 38.97], [2.03, 4.81, 38.97], [0.47, 7.02, 38.97], [4.39, 3.15, 37.63], [2.82, 5.35, 37.63], [4.39, 4.81, 37.63], [2.83, 7.02, 37.63], [2.04, 3.15, 36.31], [0.47, 5.36, 36.28], [2.03, 4.82, 36.28], [0.47, 7.02, 36.27], [4.4, 3.14, 35.01], [2.83, 5.36, 34.96], [4.4, 4.81, 34.93], [2.82, 7.02, 34.94], [2.05, 3.13, 33.64], [0.5, 5.34, 33.53], [2.05, 4.8, 33.58], [0.47, 7.0, 33.55], [4.25, 3.19, 32.61], [2.99, 5.43, 32.44], [4.38, 4.69, 32.24], [2.87, 6.95, 32.3], [1.86, 16.5, 46.77], [0.64, 1.05, 46.77], [2.0, 0.35, 46.95], [0.5, 2.56, 46.95], [4.38, 16.38, 45.7], [2.84, 0.94, 45.7], [4.39, 0.4, 45.67], [2.83, 2.6, 45.68], [2.03, 16.39, 44.3], [0.47, 0.95, 44.3], [2.04, 0.4, 44.32], [0.47, 2.61, 44.32], [4.39, 16.39, 42.99], [2.82, 0.94, 42.99], [4.39, 0.4, 42.99], [2.83, 2.61, 42.99], [2.04, 16.39, 41.65], [0.47, 0.94, 41.65], [2.03, 0.4, 41.65], [0.47, 2.61, 41.65], [4.39, 16.39, 40.31], [2.82, 0.94, 40.31], [4.39, 0.4, 40.31], [2.83, 2.61, 40.31], [2.04, 16.39, 38.97], [0.47, 0.94, 38.97], [2.03, 0.4, 38.97], [0.47, 2.61, 38.97], [4.39, 16.39, 37.63], [2.82, 0.94, 37.63], [4.39, 0.4, 37.63], [2.83, 2.61, 37.63], [2.04, 16.38, 36.3], [0.47, 0.94, 36.29], [2.03, 0.4, 36.3], [0.48, 2.61, 36.31], [4.39, 16.38, 34.99], [2.83, 0.94, 34.98], [4.4, 0.4, 34.95], [2.84, 2.61, 35.02], [2.04, 16.38, 33.62], [0.5, 0.92, 33.57], [2.04, 0.39, 33.62], [0.51, 2.58, 33.66], [4.25, 16.49, 32.55], [2.99, 1.01, 32.47], [4.39, 0.34, 32.27], [2.91, 2.53, 32.49]], "largest_force_eV_per_A": 0.046}, "run_times": ["structure search with the learned potential PET-MAD and D3 (262 atoms): 739 s on 16 vCPUs (AMD EPYC).", "r²SCAN+rVV10 potentials and edges of a bulk crystal in our DFT code, 2 runs (4 to 5 atoms): 3 to 6 s each on 16 vCPUs (AMD EPYC).", "HSE06 band edges of a bulk crystal in our DFT code, 2 runs (4 to 5 atoms): 4 to 12 s each on 16 vCPUs (AMD EPYC).", "r²SCAN+rVV10 relaxation of a slab in our DFT code, 3 runs (70 to 262 atoms): 59 to 1,418 s each on 16 vCPUs (AMD EPYC, Intel Xeon).", "r²SCAN+rVV10 single point of a slab in our DFT code, 3 runs (70 to 262 atoms): 69 to 378 s each on 16 vCPUs (AMD EPYC, Intel Xeon)."]}